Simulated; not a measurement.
{"material": "P-62m Pt₂Ge(11-21) on R-3m Bi₂Te₂Se(0001)", "family": "metals on semiconductors and insulators", "design": {"substrate": "Bi2Te2Se", "film": "Pt2Ge", "fit": 1}, "method": "One abrupt interface between two stoichiometric slabs in vacuum, at 0 K, with the film strained to the substrate. Indices are on the axes of each space group's standard setting. Each crystal was relaxed beforehand in r²SCAN+rVV10 in VASP. The learned potential PET-MAD ranked its faces and endings, and with D3 chose the arrangement, and but for magnetic metals and some other magnets set the film's thinning and inner displacements and each slab's far face, which DFT holds as they are. r²SCAN+rVV10 in our DFT code (PAW, 480 eV, dipole correction) relaxed up to 6 Å on each side of the interface, and the same atoms of each slab alone, for up to three pairs of endings. The values are those of the pair with the highest work of separation less the cost of its two cuts, which is the potential's less what the bare slabs gain in DFT. Band edges are those of the unstrained bulk crystals in HSE06, plus any spin–orbit shift, lined up by the atoms' potentials in each slab's middle, and followed to the interface along any field there. The spin–orbit shifts of Bi₂Te₂Se are HSE06's own, on that build. They're how far the whole zone's edges move, against the mean potential, when the coupling is turned on.", "check_against_measurements": {"summary": "The barriers were compared with published measurements on 249 pairs, whatever face was measured and with a pair's two barriers related by its measured gap, and were 0.45 eV off for electrons and 0.53 for holes (root mean square), with the largest misses on wide gaps. Their differences between two substrates under one metal beat predicting none, though for electrons only narrowly without the gaps of over 5 eV, but those between two metals on one substrate didn't: they were 0.44 eV off against 0.38, though 70% of those measured at 0.2 eV or more had the right sign. The works were compared with those of 62 pairs, mostly from liquid drops on ceramics or glass and then raised by 28% (the median by which the solid metals' calculated surface energies exceed their liquids' measured surface tensions), and were 0.76 J/m² too high on average, most of all on nitrides, SiC and diamond, and their differences were worse than predicting none (1.04 against 0.54 J/m²). The dipole is unchecked. Where two metals' barriers were calculated to differ by 0.65 eV or more, the measured difference was typically a third of that, so a ranking of metals is the calculation's, and may not hold in real contacts. The 25 electron barriers that were calculated at 0.6 eV or less, with 1.5 eV or more for holes, were 0.5 eV too low on average. About a fifth of the library was added after this comparison: most of its magnets, ordered alloys and semimetals, every crystal of over 24 atoms, and those with Pr, Nd or a noble gas. Eleven electron barriers with those metals, seven of them Cr's, were then 0.77 eV off, or 0.43 without Cr on BN, which was 2.2 eV too low. Three more were stopped unfinished.", "properties": {"electron barrier": {"bar": "missed, with an error in a change of substrate of 0.63 eV, against a bar of 0.40 and 1.31 for predicting no change", "least_change_taken_as_resolved": "0.65 eV"}, "hole barrier": {"bar": "missed, with an error in a change of substrate of 0.80 eV, against a bar of 0.40 and 1.71 for predicting no change", "least_change_taken_as_resolved": "0.8 eV"}}, "failed": {"a barrier's change between two metals on one substrate": "an error of 0.44 eV, against a bar of 0.40 and 0.38 for predicting no change", "work of separation": "an error in a change of 1.04 J/m², against a bar of 0.45 and 0.54 for predicting no change"}}, "known_limit": "Against measurements of liquid metals on crystals with a gap, this method's works of separation did worse than predicting no change. They are those of ideal, clean faces, and can be many times the measured ones, above all on diamond, SiC and nitrides. Our DFT code often warns that a k-mesh, which is shifted off Γ, lacks the crystal's symmetry. For 107 bulk crystals with that warning, the HSE06 gaps were within 0.1 eV of VASP's. Its effect on the slabs is untested.", "warnings": ["Nothing tests how far the two crystals would react in time, or whether this interface could be grown. Other faces, endings or oxygen contents can give very different values."], "caution": "Some of these results are doubtful; see the notes after them.", "substrate": {"formula": "Bi2Te2Se", "space_group": "R-3m", "lattice_lengths_A": [4.306, 4.306, 30.945], "face": "(0001)", "cells_in_the_ending": 1, "outer_planes_before_relaxing": "Te, Bi at 1.8 Å", "on_the_relaxed_bare_face": "each element's outermost atom lies at a depth of 0.0 Å for Te, 1.8 Å for Bi and 3.6 Å for Se", "hse06_gap_eV": 0.24, "r2scan_rvv10_gap_without_spin_orbit_coupling_eV": 0.54, "spin_orbit_coupling_included": true, "bare_ionisation_energy_eV": 5.41, "bare_electron_affinity_eV": 5.17}, "film": {"formula": "Pt2Ge", "space_group": "P-62m", "lattice_lengths_A": [6.712, 6.712, 3.548], "face": "(11-21)", "cells_in_the_ending": 1, "outer_planes_before_relaxing": "Pt₂Ge₂, Pt₃ at 0.7 Å, PtGe at 1.1 Å, Pt₂Ge₂ at 2.6 Å", "on_the_relaxed_bare_face": "each element's outermost atom lies at a depth of 0.0 Å for Pt and 0.1 Å for Ge", "note": "The lattice lengths are the unstrained crystal's, and the bare levels the strained film's.", "bare_work_function_eV": 5.21}, "fit": "2 cells of Pt₂Ge(11-21) on 7 of Bi₂Te₂Se(0001), with [2-1-1-3] along [10-10], in 112.4 Å² and 195 atoms; the film is strained by +3.7% and −4.5% in the plane and +0.6% along its normal", "values": {"electron_barrier_eV": null, "hole_barrier_eV": null, "work_of_separation_J_per_m2": 0.81, "shortest_distance_across_A": 2.64, "interface_dipole_eV": null}, "standard_errors": {"electron_barrier_eV": null, "hole_barrier_eV": null, "interface_dipole_eV": null}, "definitions": {"electron_barrier_eV": "The substrate's conduction edge less the Fermi level.", "hole_barrier_eV": "The Fermi level less the substrate's valence edge.", "work_of_separation_J_per_m2": "The energy to part the interface into two relaxed slabs, with the film still strained.", "shortest_distance_across_A": "The shortest distance between an atom of the substrate and one of the film.", "interface_dipole_eV": "How far joining raises the film's levels against the substrate's, from where a common vacuum level puts them.", "standard_errors": "Rough allowances for tied endings, a field in a slab, charge in r²SCAN's bands or a semimetal's gap on the k-mesh. They aren't statistical, and leave out the method's own error."}, "search": ["the learned potential PET-MAD, with D3's dispersion, relaxed 32 placings, and has a work of separation of 0.95 J/m² for this one", "Bi₂Te₂Se ends, before relaxing and in one cell of its face, in Te, Bi at 1.8 Å", "Pt₂Ge ends, before relaxing and in one cell of its face, in Pt₂Ge₂, Pt₃ at 0.7 Å, PtGe at 1.1 Å, Pt₂Ge₂ at 2.6 Å"], "other_endings": [], "bonding": "shortest distance across 2.64 Å (Pt–Te, the film's atom first); contacts within 1.17 times their covalent radii and 0.7 Å of both atoms' shortest: Pt–Te 8.9 per nm² at 2.64–3.16 Å", "structure": {"cell_A": [[0.0, 7.459, 0.0], [-15.072, -3.729, 0.0], [0.0, 0.0, 56.0]], "symbols": "Te Bi Se Bi Te Te Bi Se Bi Te Te Bi Se Bi Te Te Bi Se Bi Te Te Bi Se Bi Te Te Bi Se Bi Te Te Bi Se Bi Te Te Bi Se Bi Te Te Bi Se Bi Te Te Bi Se Bi Te Te Bi Se Bi Te Te Bi Se Bi Te Te Bi Se Bi Te Te Bi Se Bi Te Te Bi Se Bi Te Te Bi Se Bi Te Te Bi Se Bi Te Te Bi Se Bi Te Te Bi Se Bi Te Te Bi Se Bi Te Te Bi Se Bi Te Ge Pt Pt Pt Pt Pt Pt Ge Ge Ge Pt Pt Pt Pt Pt Pt Ge Ge Ge Pt Pt Pt Pt Pt Pt Ge Ge Ge Pt Pt Pt Pt Pt Pt Ge Ge Ge Pt Pt Pt Pt Pt Pt Ge Ge Ge Pt Pt Pt Pt Pt Pt Ge Ge Ge Pt Pt Pt Pt Pt Pt Ge Ge Ge Pt Pt Pt Pt Pt Pt Ge Ge Ge Pt Pt Pt Pt Pt Pt Ge Ge Ge Pt Pt Pt Pt Pt Pt Ge Ge", "substrate_atoms": 105, "positions_from_the_learned_potential_A": [[-12.91, 0.0, 7.4], [-10.76, 1.25, 9.16], [-12.91, 2.49, 11.01], [-8.61, 0.0, 12.84], [-10.77, 1.24, 14.6], [-12.92, 2.49, 17.71], [-8.61, 0.0, 19.47], [-10.77, 1.24, 21.31], [-12.92, 2.49, 23.16], [-10.77, 3.73, 24.92], [-10.77, 1.24, 28.02], [-12.92, 2.49, 29.78], [-12.9, 0.02, 31.69], [-10.82, 1.26, 33.48], [-13.0, 2.45, 35.3], [-8.6, 0.0, 7.4], [-6.45, 1.25, 9.16], [-8.61, 2.49, 11.01], [-4.31, 0.0, 12.84], [-6.46, 1.24, 14.6], [-8.61, 2.49, 17.71], [-4.31, 0.0, 19.47], [-6.46, 1.24, 21.31], [-8.61, 2.49, 23.16], [-6.46, 3.73, 24.92], [-6.46, 1.24, 28.02], [-8.61, 2.49, 29.78], [-8.61, 0.02, 31.67], [-6.44, 1.25, 33.41], [-8.52, 2.45, 35.26], [-10.76, 3.73, 7.4], [-8.61, 4.98, 9.16], [-10.76, -1.24, 11.01], [-6.46, 3.73, 12.84], [-8.61, 4.97, 14.6], [-10.77, -1.24, 17.71], [-6.46, 3.73, 19.47], [-8.61, 4.97, 21.31], [-10.77, -1.24, 23.16], [-8.61, -0.0, 24.92], [-8.61, 4.97, 28.02], [-10.77, -1.24, 29.78], [-10.78, 3.71, 31.65], [-8.64, 4.99, 33.5], [-10.83, -1.23, 35.37], [-4.3, 0.0, 7.4], [-2.15, 1.25, 9.16], [-4.3, 2.49, 11.01], [-0.0, 0.0, 12.84], [-2.15, 1.24, 14.6], [-4.31, 2.49, 17.71], [-0.0, 0.0, 19.47], [-2.15, 1.24, 21.31], [-4.31, 2.49, 23.16], [-2.15, 3.73, 24.92], [-2.15, 1.24, 28.02], [-4.31, 2.49, 29.78], [-4.34, -0.0, 31.57], [-2.17, 1.19, 33.4], [-4.21, 2.54, 35.18], [-6.45, 3.73, 7.4], [-4.3, 4.98, 9.16], [-6.45, -1.24, 11.01], [-2.15, 3.73, 12.84], [-4.31, 4.97, 14.6], [-6.46, -1.24, 17.71], [-2.15, 3.73, 19.47], [-4.31, 4.97, 21.31], [-6.46, -1.24, 23.16], [-4.31, -0.0, 24.92], [-4.31, 4.97, 28.02], [-6.46, -1.24, 29.78], [-6.49, 3.76, 31.67], [-4.3, 4.97, 33.41], [-6.44, -1.23, 35.19], [-15.06, -3.72, 7.4], [-12.91, -2.48, 9.16], [-15.07, -1.24, 11.01], [-10.77, 3.73, 12.84], [-12.92, -2.49, 14.6], [-15.07, -1.24, 17.71], [-10.77, 3.73, 19.47], [-12.92, -2.49, 21.31], [-0.0, 2.49, 23.16], [-12.92, -0.0, 24.92], [-12.92, -2.49, 28.02], [-0.0, 2.49, 29.78], [-15.04, 3.71, 31.63], [-12.92, -2.53, 33.49], [-0.09, 2.44, 35.15], [-2.14, 3.73, 7.4], [-15.07, 1.25, 9.16], [-2.15, 6.22, 11.01], [-12.92, 0.0, 12.84], [-0.0, 4.97, 14.6], [-2.15, 6.22, 17.71], [-12.92, 0.0, 19.47], [-0.0, 4.97, 21.31], [-2.15, 6.22, 23.16], [-0.0, 7.46, 24.92], [-15.07, 1.24, 28.02], [-2.15, 6.22, 29.78], [-2.14, 3.7, 31.62], [-0.05, 4.99, 33.44], [-2.18, 6.21, 35.32], [-9.06, 4.05, 48.6], [-11.02, 2.68, 48.2], [-1.09, 4.5, 47.91], [-14.2, -1.64, 47.91], [-13.23, 0.99, 47.89], [-0.92, -0.16, 47.57], [-11.39, -2.13, 47.52], [-13.35, 3.53, 47.85], [-10.7, 0.29, 47.8], [-14.53, 0.14, 46.03], [-9.02, 4.21, 45.99], [-14.08, 2.63, 45.64], [-11.89, -0.04, 45.59], [-11.3, 2.71, 45.47], [-13.93, -2.11, 45.01], [-9.15, -0.48, 45.1], [-11.06, -2.24, 45.01], [-1.04, 0.16, 45.03], [-12.57, 1.73, 43.64], [-14.57, 0.28, 43.52], [-12.13, 4.2, 43.11], [-10.01, 1.54, 43.13], [-9.28, 4.26, 43.08], [-11.89, -0.51, 42.66], [-14.71, 2.99, 42.71], [-9.16, -0.68, 42.53], [-14.25, -1.96, 42.53], [-10.63, 3.58, 41.16], [-12.62, 2.05, 41.06], [-10.18, -1.52, 40.46], [-0.56, 1.85, 40.5], [-0.06, 4.58, 40.68], [-9.92, 1.4, 40.27], [-12.8, -2.48, 40.44], [-14.72, 3.24, 40.03], [-12.24, -0.08, 40.01], [-8.83, -1.44, 38.39], [-10.98, -2.66, 37.79], [-0.75, 6.57, 37.82], [-13.83, 0.26, 38.13], [-13.01, 2.82, 38.01], [-0.71, 1.96, 37.73], [-10.98, 0.12, 37.81], [-13.38, -2.17, 38.06], [-10.46, 2.44, 38.1], [-1.53, 2.18, 48.6], [-3.49, 0.82, 48.2], [-8.62, -1.09, 47.91], [-6.66, 3.96, 47.91], [-5.69, -0.87, 47.89], [-8.45, 1.71, 47.57], [-3.86, 3.46, 47.52], [-5.81, 1.66, 47.85], [-3.17, 5.88, 47.8], [-7.0, -1.73, 46.03], [-1.48, 2.35, 45.99], [-6.54, 0.77, 45.64], [-4.35, 5.55, 45.59], [-3.77, 0.85, 45.47], [-6.4, 3.49, 45.01], [-1.61, 5.12, 45.1], [-3.52, 3.36, 45.01], [-8.57, 2.03, 45.03], [-5.03, -0.14, 43.64], [-7.03, -1.59, 43.52], [-4.6, 2.33, 43.11], [-2.47, -0.33, 43.13], [-1.75, 2.4, 43.08], [-4.35, 5.08, 42.66], [-7.17, 1.13, 42.71], [-1.74, 4.87, 42.53], [-6.73, 3.63, 42.53], [-3.08, 1.86, 41.12], [-4.96, 0.17, 41.13], [-2.83, 4.24, 40.34], [-8.14, 3.61, 40.5], [-7.4, -1.18, 40.58], [-2.27, -0.36, 40.33], [-5.33, 3.1, 40.42], [-7.21, 1.29, 40.11], [-4.98, 5.53, 39.93], [-1.31, 4.27, 38.39], [-3.45, 3.06, 37.74], [-8.22, 0.86, 37.89], [-6.36, 5.88, 37.83], [-5.39, 0.95, 38.28], [-8.31, 3.68, 37.69], [-3.55, 5.87, 37.87], [-5.91, 3.39, 38.02], [-2.83, 0.71, 38.18]], "relaxed_positions_A": [[-12.91, 0.0, 7.4], [-10.76, 1.25, 9.16], [-12.91, 2.49, 11.01], [-8.61, 0.0, 12.84], [-10.77, 1.24, 14.6], [-12.92, 2.49, 17.71], [-8.61, 0.0, 19.47], [-10.77, 1.24, 21.31], [-12.92, 2.49, 23.16], [-10.77, 3.73, 24.92], [-10.77, 1.24, 28.02], [-12.92, 2.49, 29.78], [-12.9, -0.0, 31.68], [-10.85, 1.22, 33.55], [-13.05, 2.4, 35.39], [-8.6, 0.0, 7.4], [-6.45, 1.25, 9.16], [-8.61, 2.49, 11.01], [-4.31, 0.0, 12.84], [-6.46, 1.24, 14.6], [-8.61, 2.49, 17.71], [-4.31, 0.0, 19.47], [-6.46, 1.24, 21.31], [-8.61, 2.49, 23.16], [-6.46, 3.73, 24.92], [-6.46, 1.24, 28.02], [-8.61, 2.49, 29.78], [-8.6, 0.05, 31.69], [-6.47, 1.27, 33.42], [-8.55, 2.47, 35.28], [-10.76, 3.73, 7.4], [-8.61, 4.98, 9.16], [-10.76, -1.24, 11.01], [-6.46, 3.73, 12.84], [-8.61, 4.97, 14.6], [-10.77, -1.24, 17.71], [-6.46, 3.73, 19.47], [-8.61, 4.97, 21.31], [-10.77, -1.24, 23.16], [-8.61, 0.0, 24.92], [-8.61, 4.97, 28.02], [-10.77, -1.24, 29.78], [-10.78, 3.71, 31.67], [-8.65, 4.99, 33.57], [-10.84, -1.25, 35.45], [-4.3, 0.0, 7.4], [-2.15, 1.25, 9.16], [-4.3, 2.49, 11.01], [0.0, 0.0, 12.84], [-2.15, 1.24, 14.6], [-4.31, 2.49, 17.71], [0.0, 0.0, 19.47], [-2.15, 1.24, 21.31], [-4.31, 2.49, 23.16], [-2.15, 3.73, 24.92], [-2.15, 1.24, 28.02], [-4.31, 2.49, 29.78], [-4.35, -0.01, 31.55], [-2.18, 1.19, 33.43], [-4.22, 2.55, 35.23], [-6.45, 3.73, 7.4], [-4.3, 4.98, 9.16], [-6.45, -1.24, 11.01], [-2.15, 3.73, 12.84], [-4.31, 4.97, 14.6], [-6.46, -1.24, 17.71], [-2.15, 3.73, 19.47], [-4.31, 4.97, 21.31], [-6.46, -1.24, 23.16], [-4.31, 0.0, 24.92], [-4.31, 4.97, 28.02], [-6.46, -1.24, 29.78], [-6.47, 3.76, 31.66], [-4.29, 4.98, 33.44], [-6.43, -1.21, 35.22], [-15.06, -3.72, 7.4], [-12.91, -2.48, 9.16], [-15.07, -1.24, 11.01], [-10.77, 3.73, 12.84], [-12.92, -2.49, 14.6], [-15.07, -1.24, 17.71], [-10.77, 3.73, 19.47], [-12.92, -2.49, 21.31], [0.0, 2.49, 23.16], [-12.92, 0.0, 24.92], [-12.92, -2.49, 28.02], [0.0, 2.49, 29.78], [-15.06, 3.7, 31.64], [-12.9, -2.59, 33.57], [-0.1, 2.42, 35.16], [-2.14, 3.73, 7.4], [-15.07, 1.25, 9.16], [-2.15, 6.22, 11.01], [-12.92, 0.0, 12.84], [0.0, 4.97, 14.6], [-2.15, 6.22, 17.71], [-12.92, 0.0, 19.47], [0.0, 4.97, 21.31], [-2.15, 6.22, 23.16], [0.0, 7.46, 24.92], [-15.07, 1.24, 28.02], [-2.15, 6.22, 29.78], [-2.17, 3.7, 31.62], [-0.03, 5.0, 33.45], [-2.16, 6.2, 35.34], [-9.01, 4.15, 48.56], [-10.97, 2.79, 48.16], [-1.03, 4.61, 47.87], [-14.14, -1.53, 47.87], [-13.17, 1.09, 47.85], [-0.86, -0.05, 47.53], [-11.34, -2.03, 47.48], [-13.29, 3.63, 47.81], [-10.64, 0.39, 47.76], [-14.47, 0.24, 45.99], [-8.96, 4.32, 45.95], [-14.02, 2.74, 45.6], [-11.83, 0.06, 45.56], [-11.25, 2.82, 45.43], [-13.87, -2.0, 44.97], [-9.09, -0.37, 45.06], [-11.0, -2.13, 44.97], [-0.98, 0.27, 44.99], [-12.51, 1.83, 43.6], [-14.51, 0.38, 43.48], [-12.08, 4.3, 43.07], [-9.95, 1.64, 43.09], [-9.23, 4.37, 43.04], [-11.83, -0.4, 42.62], [-14.65, 3.1, 42.67], [-9.11, -0.58, 42.52], [-14.18, -1.85, 42.5], [-10.54, 3.59, 41.12], [-12.56, 2.08, 41.03], [-10.19, -1.44, 40.52], [-0.51, 1.78, 40.48], [0.07, 4.48, 40.64], [-9.92, 1.37, 40.24], [-12.77, -2.52, 40.43], [-14.75, 3.17, 40.04], [-12.36, -0.11, 40.02], [-8.85, -1.53, 38.44], [-11.0, -2.71, 37.88], [-0.85, 6.57, 37.84], [-13.8, 0.29, 38.04], [-13.09, 2.85, 38.09], [-0.71, 1.96, 37.72], [-10.93, 0.04, 37.88], [-13.39, -2.14, 38.06], [-10.53, 2.39, 38.07], [-1.47, 2.29, 48.56], [-3.43, 0.92, 48.16], [-8.57, -0.99, 47.87], [-6.6, 4.06, 47.87], [-5.64, -0.77, 47.85], [-8.4, 1.81, 47.53], [-3.8, 3.57, 47.48], [-5.76, 1.76, 47.81], [-3.11, 5.99, 47.76], [-6.94, -1.62, 45.99], [-1.42, 2.45, 45.95], [-6.49, 0.87, 45.6], [-4.3, 5.66, 45.56], [-3.71, 0.95, 45.43], [-6.34, 3.59, 44.97], [-1.56, 5.22, 45.06], [-3.46, 3.46, 44.97], [-8.52, 2.13, 44.99], [-4.97, -0.03, 43.6], [-6.98, -1.48, 43.48], [-4.54, 2.44, 43.07], [-2.41, -0.22, 43.09], [-1.69, 2.5, 43.04], [-4.29, 5.19, 42.62], [-7.11, 1.23, 42.67], [-1.64, 4.99, 42.49], [-6.61, 3.76, 42.5], [-3.01, 1.84, 41.11], [-4.94, 0.16, 41.09], [-2.74, 4.27, 40.37], [-8.03, 3.45, 40.54], [-7.35, -1.29, 40.57], [-2.3, -0.38, 40.28], [-5.21, 3.03, 40.38], [-7.15, 1.18, 40.11], [-4.96, 5.47, 39.95], [-1.28, 4.27, 38.38], [-3.45, 3.12, 37.77], [-8.17, 0.79, 37.94], [-6.42, 5.89, 37.85], [-5.37, 0.93, 38.25], [-8.33, 3.58, 37.75], [-3.64, 5.91, 37.87], [-5.92, 3.4, 38.02], [-2.85, 0.75, 38.15]], "largest_force_eV_per_A": 0.072}, "notes_on_the_results": {"warnings": ["Spin–orbit coupling may close or invert Bi₂Te₂Se's gap, so its edges may be out by a few tenths of an eV.", "The Fermi level has reached r²SCAN's own conduction band, whose carriers hold it back, so the barriers are less sure. The edges are read just behind the relaxed atoms.", "The joined cell has rearranged, moving an atom of Pt in Pt₂Ge by 1.9 Å, and another search could end elsewhere.", "Alone, the slab of Pt₂Ge has rearranged, moving an atom of Pt by 1.8 Å, much as in the joined cell. Its bare levels are that slab's, and the work is measured against it.", "The comparison with measurements had no search of the whole zone, and took every spin–orbit shift from r²SCAN, so it doesn't test how the edges of Bi₂Te₂Se are found here."], "why_null": "Values of electron_barrier_eV, hole_barrier_eV and interface_dipole_eV that aren't known to be sound are left out."}, "run_times": ["structure search with the learned potential PET-MAD and D3 (195 atoms): 365 s on 16 vCPUs (AMD EPYC).", "r²SCAN+rVV10 potentials and edges of a bulk crystal in our DFT code (5 atoms): 8 s on 16 vCPUs (AMD EPYC).", "HSE06 band edges of a bulk crystal in our DFT code (5 atoms): 10 s on 16 vCPUs (AMD EPYC).", "r²SCAN+rVV10 relaxation of a slab in our DFT code, 3 runs (90 to 195 atoms): 88 to 1,041 s each on 16 vCPUs (Intel Xeon).", "r²SCAN+rVV10 single point of a slab in our DFT code (195 atoms): 417 s on 60 vCPUs (Intel Xeon).", "r²SCAN+rVV10 single point of a slab in our DFT code, 2 runs (90 to 105 atoms): 141 to 244 s each on 16 vCPUs (Intel Xeon).", "HSE06 band edges of Bi₂Te₂Se, at listed points and over the zone, in our DFT code (5 atoms): 17 s on 16 vCPUs (Intel Xeon).", "HSE06 band edges of Bi₂Te₂Se over the zone, without and with spin–orbit coupling, each started from r²SCAN, in our DFT code (5 atoms): 172 s on 16 vCPUs (Intel Xeon)."]}